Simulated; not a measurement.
{"formula": "NbRhS4", "space_group": "Pmn2_1", "property": "Bader charges", "method": {"name": "r²SCAN+rVV10, with Bader's analysis of the density", "program": "our DFT code", "known_error": "In our tests on over 100 crystals, our DFT code's and VASP's mean charges of an element differed by 0.01 e in the median, and by about 0.3 e at most, in perchlorates, where our DFT code's match a calculation with all the electrons."}, "notes": ["Sites are numbered by element in the order of the structure's list, and are given only where an element's atoms differ by 0.05 e or more.", "A Bader charge is not an oxidation state: in a salt it's usually smaller, and in an alloy it also counts how the atoms share the space.", "Our own script averages the atoms' charges, and gives any maximum of the density on a bond between two like atoms of a non-metal or metalloid to those atoms."], "caution": "The crystal's structure or ground state is in some doubt; see the notes after the results.", "values": {"mean_charges_e": {"Rh": 0.49, "Nb": 1.96, "S": -0.61}, "charges_of_unlike_sites_e": {"S1": -0.31, "S2": -0.71, "S3": -0.9, "S4": -0.71, "S5": -0.9, "S6": -0.54, "S7": -0.3, "S8": -0.54}, "mean_basin_volumes_Å3": {"Rh": 13.5, "Nb": 11.6, "S": 22.5}}, "structure": {"cell": {"a": 3.452, "b": 11.388, "c": 11.723}, "sites": [["Rh", "2a", 0, 0.0341, 0], ["Rh", "2a", 0, 0.2375, 0.4973], ["Nb", "2a", 0, 0.5522, 1.0007], ["Nb", "2a", 0, 0.7554, 0.4984], ["S", "2a", 0, 0.0577, 0.3948], ["S", "2a", 0, 0.1884, 0.862], ["S", "2a", 0, 0.3515, 0.1119], ["S", "2a", 0, 0.3905, 0.6369], ["S", "2a", 0, 0.5546, 0.3885], ["S", "2a", 0, 0.7017, 0.8659], ["S", "2a", 0, 0.8545, 0.1019], ["S", "2a", 0, 0.9065, 0.632]], "relaxed_in": "r²SCAN+rVV10", "starting_structure": "a guess, made by putting other elements into another crystal's structure, and relaxing or resizing it with learned potentials"}, "ground_state": {"method": "r²SCAN+rVV10", "program": "our DFT code", "energy_above_hull_meV_per_atom": 0, "magnetic_order": "none"}, "notes_on_the_results": {"notes": ["The remaining notes are on the crystal's structure and ground state.", "In r²SCAN+rVV10, a gap as narrow as this crystal's is often half the real one, or less."]}, "run_times": {"this_property": ["Our DFT code, r²SCAN+rVV10 single point with Bader charges (24 atoms, 96 k-points): 27 s on 16 vCPUs (AMD EPYC)."]}}